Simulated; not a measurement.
{"formula": "AgMgP2O7", "space_group": "C2", "property": "band gap", "method": {"name": "HSE06, without phonons or spin–orbit coupling", "program": "dft", "known_error": "We have no test on such magnets, and in our tests on 44 magnetic insulators of 3d metals HSE06 missed the measured gap by 0.7 eV on average."}, "notes": ["Whether the gap is direct is judged in the zone of the magnetic cell, which is twice as large as the crystal's primitive cell and folds its bands.", "The remaining notes are on the crystal's structure and ground state.", "r²SCAN can choose the wrong magnetic order, or give one to a crystal that really has none."], "values": {"band_gap_eV": 2.22, "gap_type": "indirect", "least_direct_gap_eV": 2.26, "sizes_of_the_largest_moments_within_atomic_spheres_μB": {"Ag": 0.56}}, "structure": {"cell": {"a": 6.718, "b": 8.455, "c": 4.556, "beta": 104.14}, "sites": [["Ag", "2a", 0, 0, 0], ["Mg", "2a", 0, 0.6193, 0], ["P", "4c", 0.2033, 0.2958, 0.4123], ["O", "2b", 0, 0.2341, 0.5], ["O", "4c", 0.1323, 0.8003, 0.2883], ["O", "4c", 0.1698, 0.4532, 0.2589], ["O", "4c", 0.2457, 0.1609, 0.2095]], "relaxed_in": "r²SCAN", "starting_structure": "a guess, made by putting other elements into another crystal's structure, and relaxing or resizing it with learned potentials"}, "ground_state": {"method": "r²SCAN", "program": "dft", "energy_above_hull_meV_per_atom": 1, "band_gap_eV": 0.83, "magnetic_order": "antiferromagnetic"}, "run_times": {"this_property": ["HSE06 single point with band energies (22 atoms, 30 k-points, bands at 6 k-points, spin-polarised): 77 s on 16 vCPUs (AMD EPYC)."]}}